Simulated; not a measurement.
{"series": "3 layers of BN, stacked as Ab Bc Ab", "what_changes": "the vertical field", "about": "These values are gathered from the members' own records, and the series may have further members that aren't given here. A pair of members is compared in the methods that have both. The methods disagree on it if two put it in opposite orders, each by more than any stated margin, and it's otherwise too close to tell if one is within that margin. Signs are counted likewise. A percentage is null where the mean size is within the margin. Agreement between methods doesn't show that they're right.", "quantities": [{"quantity": "the gap in the stack, in eV", "methods_and_checks": ["Plane-wave PAW DFT in VASP, for free-standing layers with static nuclei, each in its method's own structure. Any values in HSE06 or the RPA are instead single points on the r²SCAN+rVV10 structures. Each layer's type of structure is assumed, and it may never have been made in that form. A stacking's letters are its planes' sites from the bottom, with capitals for the anions and a space between layers. A step is the electrostatic potential in the vacuum above less that below. The response to a field wasn't checked against measurements. The atoms are held."], "members": [{"member": "−2 V/nm", "LDA": 3.961}, {"member": "−1 V/nm", "r²SCAN+rVV10": 4.848, "rev-vdW-DF2": 4.22, "LDA": 4.109}, {"member": "−0.4 V/nm", "r²SCAN+rVV10": 4.933, "rev-vdW-DF2": 4.302, "LDA": 4.187}, {"member": "0 V/nm", "r²SCAN+rVV10": 4.978, "rev-vdW-DF2": 4.345, "LDA": 4.226, "HSE06": 5.712}, {"member": "+0.4 V/nm", "r²SCAN+rVV10": 4.933, "rev-vdW-DF2": 4.302, "LDA": 4.187}, {"member": "+1 V/nm", "r²SCAN+rVV10": 4.848, "rev-vdW-DF2": 4.22, "LDA": 4.109}, {"member": "+2 V/nm", "LDA": 3.961}], "agreement": {"margin": 0.003, "all methods": {"on_each_member's_sign": {"agree": 5, "disagree": 0}, "on_each_pair's_order": {"agree": 8, "disagree": 0, "too_close_to_tell": 2}}, "r²SCAN+rVV10 against LDA": {"on_each_member's_sign": {"agree": 5, "disagree": 0}, "on_each_pair's_order": {"agree": 8, "disagree": 0, "too_close_to_tell": 2}, "mean_difference": 0.744, "mean_absolute_difference_as_percent_of_the_mean_size": 17.9, "mean_absolute_difference_in_changes_between_members_as_percent_of_their_mean_size": 10.6}, "rev-vdW-DF2 against LDA": {"on_each_member's_sign": {"agree": 5, "disagree": 0}, "on_each_pair's_order": {"agree": 8, "disagree": 0, "too_close_to_tell": 2}, "mean_difference": 0.114, "mean_absolute_difference_as_percent_of_the_mean_size": 2.7, "mean_absolute_difference_in_changes_between_members_as_percent_of_their_mean_size": 6.4}}}]}